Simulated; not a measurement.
{"material": "Cmcm ScGe₂(010) on I-42m Cu₂ZnGeSe₄(001)", "family": "metals on semiconductors and insulators", "design": {"substrate": "Cu2ZnGeSe4", "film": "ScGe2", "fit": 1}, "method": "One abrupt interface between two stoichiometric slabs in vacuum, at 0 K, with the film strained to the substrate. Indices are on the axes of each space group's standard setting. Each crystal was relaxed beforehand in r²SCAN+rVV10 in VASP. The learned potential PET-MAD ranked its faces and endings, and with D3 chose the arrangement, and but for magnetic metals and some other magnets set the film's thinning and inner displacements and each slab's far face, which DFT holds as they are. r²SCAN+rVV10 in our DFT code (PAW, 480 eV, dipole correction) relaxed up to 6 Å on each side of the interface, and the same atoms of each slab alone, for up to three pairs of endings. The values are those of the pair with the highest work of separation less the cost of its two cuts, which is the potential's less what the bare slabs gain in DFT. Band edges are those of the unstrained bulk crystals in HSE06, plus any spin–orbit shift from r²SCAN in VASP, lined up by the atoms' potentials in each slab's middle, and followed to the interface along any field there.", "check_against_measurements": {"summary": "The barriers were compared with published measurements on 249 pairs, whatever face was measured and with a pair's two barriers related by its measured gap, and were 0.45 eV off for electrons and 0.53 for holes (root mean square), with the largest misses on wide gaps. Their differences between two substrates under one metal beat predicting none, though for electrons only narrowly without the gaps of over 5 eV, but those between two metals on one substrate didn't: they were 0.44 eV off against 0.38, though 70% of those measured at 0.2 eV or more had the right sign. The works were compared with those of 62 pairs, mostly from liquid drops on ceramics or glass and then raised by 28% (the median by which the solid metals' calculated surface energies exceed their liquids' measured surface tensions), and were 0.76 J/m² too high on average, most of all on nitrides, SiC and diamond, and their differences were worse than predicting none (1.04 against 0.54 J/m²). The dipole is unchecked. Where two metals' barriers were calculated to differ by 0.65 eV or more, the measured difference was typically a third of that, so a ranking of metals is the calculation's, and may not hold in real contacts. The 25 electron barriers that were calculated at 0.6 eV or less, with 1.5 eV or more for holes, were 0.5 eV too low on average. About a fifth of the library was added after this comparison: most of its magnets, ordered alloys and semimetals, every crystal of over 24 atoms, and those with Pr, Nd or a noble gas. Eleven electron barriers with those metals, seven of them Cr's, were then 0.77 eV off, or 0.43 without Cr on BN, which was 2.2 eV too low. Three more were stopped unfinished.", "properties": {"electron barrier": {"bar": "missed, with an error in a change of substrate of 0.63 eV, against a bar of 0.40 and 1.31 for predicting no change", "least_change_taken_as_resolved": "0.65 eV"}, "hole barrier": {"bar": "missed, with an error in a change of substrate of 0.80 eV, against a bar of 0.40 and 1.71 for predicting no change", "least_change_taken_as_resolved": "0.8 eV"}}, "failed": {"a barrier's change between two metals on one substrate": "an error of 0.44 eV, against a bar of 0.40 and 0.38 for predicting no change", "work of separation": "an error in a change of 1.04 J/m², against a bar of 0.45 and 0.54 for predicting no change"}}, "warnings": ["Nothing tests how far the two crystals would react in time, or whether this interface could be grown. Other faces, endings or oxygen contents can give very different values."], "caution": "Some of these results are doubtful; see the notes after them.", "substrate": {"formula": "Cu2ZnGeSe4", "space_group": "I-42m", "lattice_lengths_A": [5.562, 5.562, 11.136], "face": "(001)", "cells_in_the_ending": 1, "outer_planes_before_relaxing": "Cu, Se₂ at 1.3 Å, ZnGe at 2.8 Å (the cut goes through a plane of Cu₂, and leaves it partly filled, with Cu)", "on_the_relaxed_bare_face": "each element's outermost atom lies at a depth of 0.0 Å for Cu, 0.2 Å for Se, 1.6 Å for Zn and 1.7 Å for Ge", "hse06_gap_eV": 0.8, "r2scan_rvv10_gap_without_spin_orbit_coupling_eV": 0.11, "spin_orbit_coupling_included": true, "bare_ionisation_energy_eV": 5.18, "bare_electron_affinity_eV": 4.38}, "film": {"formula": "ScGe2", "space_group": "Cmcm", "lattice_lengths_A": [3.868, 14.955, 3.777], "face": "(010)", "cells_in_the_ending": 1, "outer_planes_before_relaxing": "Sc, Ge at 0.7 Å, Ge at 2.4 Å", "on_the_relaxed_bare_face": "each element's outermost atom lies at a depth of 0.0 Å for Sc and 0.2 Å for Ge", "note": "The lattice lengths are the unstrained crystal's, and the bare levels the strained film's.", "bare_work_function_eV": 2.93}, "fit": "2 cells of ScGe₂(010) on 1 of Cu₂ZnGeSe₄(001), with [10-1] along [100], in 30.9 Å² and 56 atoms; the film is strained by +4.1% and +1.7% in the plane and −2.3% along its normal", "values": {"electron_barrier_eV": -0.07, "hole_barrier_eV": 0.86, "work_of_separation_J_per_m2": 1.44, "shortest_distance_across_A": 2.62, "interface_dipole_eV": -1.39}, "standard_errors": {"electron_barrier_eV": 0.2, "hole_barrier_eV": 0.2, "interface_dipole_eV": 0.2}, "definitions": {"electron_barrier_eV": "The substrate's conduction edge less the Fermi level.", "hole_barrier_eV": "The Fermi level less the substrate's valence edge.", "work_of_separation_J_per_m2": "The energy to part the interface into two relaxed slabs, with the film still strained.", "shortest_distance_across_A": "The shortest distance between an atom of the substrate and one of the film.", "interface_dipole_eV": "How far joining raises the film's levels against the substrate's, from where a common vacuum level puts them.", "standard_errors": "Rough allowances for tied endings, a field in a slab, charge in r²SCAN's bands or a semimetal's gap on the k-mesh. They aren't statistical, and leave out the method's own error."}, "search": ["the learned potential PET-MAD, with D3's dispersion, relaxed 30 placings of 2 pairs of endings, and has a work of separation of 1.58 J/m² for this one", "Cu₂ZnGeSe₄ ends, before relaxing and in one cell of its face, in Cu, Se₂ at 1.3 Å, ZnGe at 2.8 Å (the cut goes through a plane of Cu₂, and leaves it partly filled, with Cu)", "ScGe₂ ends, before relaxing and in one cell of its face, in Sc, Ge at 0.7 Å, Ge at 2.4 Å"], "other_endings": ["in the same DFT with ScGe₂ ending in Ge₂, Sc at 2.2 Å, Ge at 2.9 Å, which ranks 0.24 J/m² behind: electron barrier 0.29 eV, hole barrier 0.51 eV, dipole +0.23 eV and work of separation 1.13 J/m², with a bare work function of 4.91 eV for ScGe₂ and Ge–Cu nearest across (its joined cell's furthest atom, of Ge, moved 0.76 Å; less sure, for charge in r²SCAN's own bands)"], "bonding": "shortest distance across 2.62 Å (Ge–Cu, the film's atom first); contacts within 1.17 times their covalent radii and 0.7 Å of both atoms' shortest: Ge–Cu 6.5 per nm² at 2.62–2.68 Å, Sc–Cu 6.5 per nm² at 2.63–2.64 Å, Sc–Se 6.5 per nm² at 2.70–2.71 Å", "structure": {"cell_A": [[5.562, 0.0, 0.0], [0.0, 5.562, 0.0], [0.0, 0.0, 48.0]], "symbols": "Cu Se Se Zn Ge Se Se Cu Cu Se Se Zn Ge Se Se Cu Cu Se Se Zn Ge Se Se Cu Cu Se Se Zn Ge Se Se Cu Ge Ge Sc Ge Ge Sc Ge Ge Sc Ge Ge Sc Ge Ge Sc Ge Ge Sc Ge Ge Sc Ge Ge Sc", "substrate_atoms": 32, "positions_from_the_learned_potential_A": [[2.78, 0.02, 6.68], [1.17, 4.06, 6.87], [4.4, 1.51, 6.87], [2.78, 2.78, 8.28], [5.56, 5.56, 8.34], [4.18, 4.2, 9.78], [1.37, 1.36, 9.78], [5.56, 2.78, 11.12], [2.78, 5.56, 11.12], [4.14, 1.42, 12.47], [1.42, 4.14, 12.47], [5.56, 5.56, 13.9], [2.78, 2.78, 13.9], [1.42, 1.42, 15.34], [4.14, 4.14, 15.34], [2.78, 5.56, 16.69], [5.56, 2.78, 16.69], [1.36, 4.2, 18.03], [4.2, 1.36, 18.03], [2.78, 2.78, 19.47], [5.56, 5.56, 19.47], [4.2, 4.2, 20.91], [1.36, 1.36, 20.91], [0.01, 2.78, 22.24], [2.78, 5.56, 22.27], [4.15, 1.43, 23.6], [1.4, 4.14, 23.62], [5.55, 0.01, 25.0], [2.78, 2.78, 25.07], [1.46, 1.29, 26.5], [4.08, 4.29, 26.5], [0.07, 2.87, 27.52], [2.72, 5.53, 41.32], [2.71, 2.75, 41.32], [1.33, 4.14, 39.11], [1.33, 1.36, 38.66], [2.72, 2.75, 36.91], [2.72, 5.53, 36.26], [4.11, 4.14, 34.1], [1.34, 4.13, 34.08], [5.51, 5.52, 31.94], [2.73, 5.54, 31.36], [1.26, 4.09, 29.51], [4.03, 4.18, 29.22], [5.51, 2.75, 41.32], [5.49, 5.53, 41.32], [4.11, 1.36, 39.11], [4.11, 4.14, 38.66], [5.5, 5.53, 36.91], [5.5, 2.75, 36.26], [1.33, 1.36, 34.1], [4.12, 1.35, 34.08], [2.72, 2.75, 31.94], [5.5, 2.74, 31.34], [4.19, 1.4, 29.51], [1.42, 1.31, 29.22]], "relaxed_positions_A": [[2.78, 0.02, 6.68], [1.17, 4.06, 6.87], [4.4, 1.51, 6.87], [2.78, 2.78, 8.28], [5.56, 5.56, 8.34], [4.18, 4.2, 9.78], [1.37, 1.36, 9.78], [5.56, 2.78, 11.12], [2.78, 5.56, 11.12], [4.14, 1.42, 12.47], [1.42, 4.14, 12.47], [5.56, 5.56, 13.9], [2.78, 2.78, 13.9], [1.42, 1.42, 15.34], [4.14, 4.14, 15.34], [2.78, 5.56, 16.69], [5.56, 2.78, 16.69], [1.36, 4.2, 18.03], [4.2, 1.36, 18.03], [2.78, 2.78, 19.47], [5.56, 5.56, 19.47], [4.2, 4.2, 20.91], [1.36, 1.36, 20.91], [-0.0, 2.78, 22.24], [2.78, 5.56, 22.26], [4.15, 1.42, 23.59], [1.4, 4.14, 23.6], [5.55, 0.0, 24.99], [2.78, 2.78, 25.08], [1.42, 1.28, 26.52], [4.11, 4.29, 26.52], [0.0, 2.8, 27.64], [2.74, 5.54, 41.36], [2.73, 2.76, 41.36], [1.35, 4.15, 39.15], [1.35, 1.37, 38.7], [2.74, 2.76, 36.95], [2.74, 5.54, 36.31], [4.13, 4.15, 34.15], [1.35, 4.14, 34.12], [5.53, 5.54, 31.93], [2.74, 5.54, 31.4], [1.27, 4.08, 29.54], [4.03, 4.24, 29.22], [5.52, 2.76, 41.36], [5.51, 5.54, 41.36], [4.13, 1.36, 39.15], [4.13, 4.15, 38.7], [5.52, 5.54, 36.95], [5.52, 2.76, 36.31], [1.35, 1.37, 34.15], [4.13, 1.36, 34.12], [2.74, 2.76, 31.94], [5.52, 2.76, 31.39], [4.23, 1.45, 29.53], [1.47, 1.29, 29.22]], "largest_force_eV_per_A": 0.021}, "notes_on_the_results": {"known_limit": "Against measurements of liquid metals on crystals with a gap, this method's works of separation did worse than predicting no change. They are those of ideal, clean faces, and can be many times the measured ones, above all on diamond, SiC and nitrides. Our DFT code often warns that a k-mesh, which is shifted off Γ, lacks the crystal's symmetry. For 107 bulk crystals with that warning, the HSE06 gaps were within 0.1 eV of VASP's. Its effect on the slabs is untested. ", "warnings": ["Cu₂ZnGeSe₄'s bare levels, and so the dipole, are those of its partly filled plane, and may be far from a real surface's. So may the line-up, where the crystals hardly bond.", "The Fermi level has reached r²SCAN's own conduction band, whose carriers hold it back, so the barriers are less sure. The edges are read just behind the relaxed atoms.", "A negative barrier's size isn't reliable, since the edges were corrected after the charge had settled, and the k-mesh misses the band's extremum. It means that there is little or no barrier, and that the other is about the gap."]}, "run_times": ["structure search with the learned potential PET-MAD and D3 (56 atoms): 91 s on 16 vCPUs (Intel Xeon).", "r²SCAN+rVV10 potentials and edges of a bulk crystal in our DFT code (8 atoms): 9 s on 16 vCPUs (Intel Xeon).", "HSE06 band edges of a bulk crystal in our DFT code (8 atoms): 12 s on 16 vCPUs (AMD EPYC).", "r²SCAN+rVV10 relaxation of a slab in our DFT code, 5 runs (24 to 56 atoms): 47 to 291 s each on 16 vCPUs (AMD EPYC, Intel Xeon).", "r²SCAN+rVV10 single point of a slab in our DFT code, 5 runs (24 to 56 atoms): 26 to 236 s each on 16 vCPUs (AMD EPYC, Intel Xeon)."]}